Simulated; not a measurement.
{"series": "Adsorption of the hydrides of group 15 on hydroxylated monoclinic HfO₂(-111), with 2.3 terminal OH and 2.3 bridging OH per nm²", "what_changes": "the element", "about": "These values are gathered from the members' own records, and the series may have further members that aren't given here. A pair of members is compared in the methods that have both. The methods disagree on it if two put it in opposite orders, each by more than any stated margin, and it's otherwise too close to tell if one is within that margin. Signs are counted likewise. A percentage is null where the mean size is within the margin. Agreement between methods doesn't show that they're right.", "quantities": [{"quantity": "adsorption energy, in eV", "methods_and_checks": ["Plane-wave PAW DFT, with one adsorbate in a periodic slab's cell. A learned potential proposed the poses, r²SCAN+rVV10 relaxed the best, and the other functionals took its lowest structure, which they relaxed again on metals and left as it was elsewhere, so another form may be lower in them. Each value is for the lowest structure found in which the adsorbate stays whole, counted from the clean slab and the free adsorbate, and is negative for binding. A member that reacted in every start, or in effect in its lowest structure, is missing. Reactions weren't searched for and no barrier was calculated, so a member with no remark on a lower product may be only metastable too. Members can also differ in their cell, as each one's coverage shows, and unlike surfaces in their slab's thickness and in how fully they're ended."], "members": [{"member": "NH3", "note": "0.8 per nm²; N bonded to the surface's Hf at 2.35 Å, hydrogen-bonded; its class is unchecked against measurements", "r²SCAN+rVV10": -1.47, "rev-vdW-DF2": -1.32, "RPBE-D3": -1.26, "HSE06-D3": -1.44, "ωB97M-V": -1.49}, {"member": "PH3", "note": "0.8 per nm²; P bonded to the surface's Hf at 2.88 Å; its class is unchecked against measurements", "r²SCAN+rVV10": -0.78, "rev-vdW-DF2": -0.67, "RPBE-D3": -0.66, "HSE06-D3": -0.87, "ωB97M-V": -0.8}, {"member": "AsH3", "note": "0.8 per nm²; As bonded to the surface's Hf at 2.99 Å; its class is unchecked against measurements", "r²SCAN+rVV10": -0.68, "rev-vdW-DF2": -0.56, "RPBE-D3": -0.59, "HSE06-D3": -0.81, "ωB97M-V": -0.73}], "agreement": {"margin": 0.05, "all methods": {"on_each_member's_sign": {"agree": 3, "disagree": 0}, "on_each_pair's_order": {"agree": 3, "disagree": 0}}, "rev-vdW-DF2 against r²SCAN+rVV10": {"on_each_member's_sign": {"agree": 3, "disagree": 0}, "on_each_pair's_order": {"agree": 3, "disagree": 0}, "mean_difference": 0.127, "mean_absolute_difference_as_percent_of_the_mean_size": 13.0, "mean_absolute_difference_in_changes_between_members_as_percent_of_their_mean_size": 5.1}, "RPBE-D3 against r²SCAN+rVV10": {"on_each_member's_sign": {"agree": 3, "disagree": 0}, "on_each_pair's_order": {"agree": 3, "disagree": 0}, "mean_difference": 0.14, "mean_absolute_difference_as_percent_of_the_mean_size": 14.3, "mean_absolute_difference_in_changes_between_members_as_percent_of_their_mean_size": 15.2}, "HSE06-D3 against r²SCAN+rVV10": {"on_each_member's_sign": {"agree": 3, "disagree": 0}, "on_each_pair's_order": {"agree": 3, "disagree": 0}, "mean_difference": -0.0633, "mean_absolute_difference_as_percent_of_the_mean_size": 8.5, "mean_absolute_difference_in_changes_between_members_as_percent_of_their_mean_size": 20.3}, "ωB97M-V against r²SCAN+rVV10": {"on_each_member's_sign": {"agree": 3, "disagree": 0}, "on_each_pair's_order": {"agree": 3, "disagree": 0}, "mean_difference": -0.03, "mean_absolute_difference_as_percent_of_the_mean_size": 3.1, "mean_absolute_difference_in_changes_between_members_as_percent_of_their_mean_size": 3.8}}}]}